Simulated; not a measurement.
{"series": "Thermal ALD on Ru(10-11) with B2H6", "what_changes": "the metal's precursor", "about": "These values are gathered from the members' own records, and the series may have further members that aren't given here. A pair of members is compared in the methods that have both. The methods disagree on it if two put it in opposite orders, each by more than any stated margin, and it's otherwise too close to tell if one is within that margin. Signs are counted likewise. A percentage is null where the mean size is within the margin. Agreement between methods doesn't show that they're right.", "quantities": [{"quantity": "the lowest temperature at which one dose of the precursor by itself leaves a C atom a nm² in broken ligands, in K", "methods_and_checks": ["Our own mean-field simulations of thermal ALD on one face of the film, every 25 °C from 50 to 650 °C, with rate constants from plane-wave DFT: rev-vdW-DF2's structures and vibrations, and each functional's single points. Doses are 10 Pa of the precursor for 2 s and 100 Pa of each co-reactant for 10 s. optB88-vdW is close kin to rev-vdW-DF2, and RPBE has no dispersion, which can give a molecule a false barrier to landing. The model has only the film's own surface and buries free carbon only where a quantity says so, so it can miss the decomposition that ends a real window. It assumes that by-products never return, so that an uphill cycle can run, that a dose of Si or B limits itself, and that just one layer of a compound film can react in a cycle, and mixes freely. It also assumes that H and a co-reactant's own species don't crowd the precursor's, though in DFT's layers they do. Many windows rest on that, so a note gives rev-vdW-DF2's value with shared crowding where it differs. Each cycle has its own list of steps, whose choice can change a carbon-bearing precursor's growth hundreds of times, and decide whether there is any. A full layer can jam, since a step's products need their whole size in it, which can give a false lack of growth. Growth can be very sensitive to those sizes: making one residue 7% smaller cut one cycle's a hundredfold, and giving fragments that differ only in H their own sizes, in place of one, moved some onsets by over 200 K, in several functionals alike. Growth counts as the film's where it's near its composition, the precursor doesn't go on depositing with its residues, and no one foreign solid stays favoured, with over one atom a nm² of its foreign elements on the face, through all the doses (in unlimited growth, the precursor's) of the last cycle, or of most of the last ones where they swing. One usually is after some dose, so a real film may be impure. Growth doesn't count as self-limited where a longer dose of the precursor, or of a co-reactant with Al or Zn, was found to raise the deposit steeply, to several layers. All four functionals put every checked deposition from a halide, a carbonyl or RuO4 too far uphill, by about half of its enthalpy's mean size, so a lack of growth, or etching, may be false even where they agree. This model missed our pass mark against published processes (70% of each outcome right, and temperatures within 50 K, better than guessing their median and 75% in order). So did an earlier version, whose cases guided its changes. It ran at its own doses, on flat faces, and is fitted to no case, but wasn't built blind to any. Growth counted, self-limited or not, at any temperature that the paper tried, unless one foreign solid stayed favoured. The figures are rev-vdW-DF2's. Its new cases are too few for a pass. Of 6 processes that grew the metal, it grew it in 3, but all of those are just old cases with one more dose. In 6 that grew an oxide or a nitride, it grew no metal, but nothing else either. For 7 precursors, its temperatures of decomposition were a mean 219 K from the published ones (42% of the absolute temperature; +162 K with its sign), or 120 K (23%; +40 K) if their carbon can become graphite, against 85 K for guessing their median. Many of the published ones are only upper bounds, and one is disputed. On the old cases, which are no test of the changes, it grew the metal in 19 of the 24 that did (RPBE in 4, and rev-vdW-DF2 in 2 if every adsorbate crowds every other), and wrongly in 3 of the 11 that didn't. It was off by 78 K (16%; +58 K) in 18 lowest reported temperatures of growth, against 47 K for guessing, and by 267 K (50%; +255 K) in 8 of decomposition, or 126 K (24%; +37 K) with graphite, against 86 K. Temperatures outside 50 to 650 °C count as those ends, and without graphite 9 of the 15 precursors didn't decompose below 650 °C. Most of the processes that grew the metal burn the ligands of Ru, Rh or Ir, and none confirms the model's growth from a chloride, or of a silicide or an aluminide. The model also missed our pass mark on published processes for Co, Cu, Ni, Pt, W and four nitrides, with no silicide or aluminide among them. They were listed beforehand, but the model was then changed after runs on closely related cycles, and a few weren't calculated. In rev-vdW-DF2 it grew the metal in 13 of 15 that did (7 if every adsorbate crowds every other, and 4 in RPBE), though two of those were only a Cu precursor's own decomposition. The count stayed at 13 until more of nitrogen's steps were added, which made it 14, but that came after these results had been seen, so the gain is no test. It grew the metal in just 2 of 12 more that had been set aside as poorer tests. It grew a conducting nitride in 2 of 10 that did, and only from 450 °C. Of 28 that gave an oxide, another nitride or nothing, it wrongly grew the conductor in 11 (4 with that crowding), and nothing in 14. With O₂ or O₃ as the only co-reactant, all 12 processes of Co, Cu, Ni and W really gave oxides, but it gave the metal in 7. It was off by a mean 122 K (23% of the absolute temperature; +89 K with its sign) in 11 lowest reported temperatures of growth, most of all on the nitrides, against 79 K for guessing their median. In 11 temperatures of decomposition, many only bounds and none on Cu or Ni, it was off by 264 K (51%; +264 K), or 135 K (26%; +84 K) with graphite, against 66 K. Those figures count as 650 °C the 2 that didn't grow below that, and the 7 that didn't decompose (1 with graphite)."], "members": [{"member": "Ru(Me-amd)2(CO)2", "note": "Perhaps lower in rev-vdW-DF2, r²SCAN+rVV10, optB88-vdW and RPBE. As the precursor lands, a ligand already lets go of much of its hold on the metal, so its binding includes that, and its first barriers aren't those of the whole molecule. Whether a search finds such a form is partly chance, and can make similar precursors' binding differ by over 2 eV. The precursor's carbon has no sink in the model's main runs, so any that stays shuts the face, and limits the growth by assumption. A lack of deposition by the precursor alone, or a window's upper end, is therefore no sign that it's stable. In the other limit, if its carbon can also become graphite with no barrier, which may be too easy, the precursor alone first goes on depositing at 125 °C in rev-vdW-DF2. Only bare C atoms and chains become graphite, so any other fragments can jam the face, and delay that by over 100 K.", "rev-vdW-DF2": 323.0, "r²SCAN+rVV10": 323.0, "optB88-vdW": 323.0, "RPBE": 323.0}, {"member": "Ru(acac)2(CO)2", "note": "Perhaps lower in rev-vdW-DF2, r²SCAN+rVV10, optB88-vdW and RPBE. As the precursor lands, a ligand already lets go of much of its hold on the metal, so its binding includes that, and its first barriers aren't those of the whole molecule. Whether a search finds such a form is partly chance, and can make similar precursors' binding differ by over 2 eV. The precursor's carbon has no sink in the model's main runs, so any that stays shuts the face, and limits the growth by assumption. A lack of deposition by the precursor alone, or a window's upper end, is therefore no sign that it's stable. In the other limit, if its carbon can also become graphite with no barrier, which may be too easy, the precursor alone first goes on depositing at 150 °C in rev-vdW-DF2. Only bare C atoms and chains become graphite, so any other fragments can jam the face, and delay that by over 100 K.", "rev-vdW-DF2": 323.0, "r²SCAN+rVV10": 323.0, "optB88-vdW": 323.0, "RPBE": 323.0}, {"member": "Ru(acac)3", "note": "Perhaps lower in rev-vdW-DF2, r²SCAN+rVV10, optB88-vdW and RPBE. As the precursor lands, a ligand already lets go of much of its hold on the metal, so its binding includes that, and its first barriers aren't those of the whole molecule. Whether a search finds such a form is partly chance, and can make similar precursors' binding differ by over 2 eV. The precursor's carbon has no sink in the model's main runs, so any that stays shuts the face, and limits the growth by assumption. A lack of deposition by the precursor alone, or a window's upper end, is therefore no sign that it's stable. In the other limit, if its carbon can also become graphite with no barrier, which may be too easy, the precursor alone first goes on depositing at 175 °C in rev-vdW-DF2. Only bare C atoms and chains become graphite, so any other fragments can jam the face, and delay that by over 100 K.", "rev-vdW-DF2": 323.0, "r²SCAN+rVV10": 323.0, "optB88-vdW": 323.0, "RPBE": 323.0}], "agreement": {"margin": 25.0, "all methods but RPBE": {"on_each_member's_sign": {"agree": 3, "disagree": 0}, "on_each_pair's_order": {"agree": 0, "disagree": 0, "too_close_to_tell": 3}}, "all methods": {"on_each_member's_sign": {"agree": 3, "disagree": 0}, "on_each_pair's_order": {"agree": 0, "disagree": 0, "too_close_to_tell": 3}}, "r²SCAN+rVV10 against rev-vdW-DF2": {"on_each_member's_sign": {"agree": 3, "disagree": 0}, "on_each_pair's_order": {"agree": 0, "disagree": 0, "too_close_to_tell": 3}, "mean_difference": 0.0, "mean_absolute_difference_as_percent_of_the_mean_size": 0.0, "mean_absolute_difference_in_changes_between_members_as_percent_of_their_mean_size": null}, "optB88-vdW against rev-vdW-DF2": {"on_each_member's_sign": {"agree": 3, "disagree": 0}, "on_each_pair's_order": {"agree": 0, "disagree": 0, "too_close_to_tell": 3}, "mean_difference": 0.0, "mean_absolute_difference_as_percent_of_the_mean_size": 0.0, "mean_absolute_difference_in_changes_between_members_as_percent_of_their_mean_size": null}, "RPBE against rev-vdW-DF2": {"on_each_member's_sign": {"agree": 3, "disagree": 0}, "on_each_pair's_order": {"agree": 0, "disagree": 0, "too_close_to_tell": 3}, "mean_difference": 0.0, "mean_absolute_difference_as_percent_of_the_mean_size": 0.0, "mean_absolute_difference_in_changes_between_members_as_percent_of_their_mean_size": null}}}, {"quantity": "the lowest temperature at which the precursor by itself goes on depositing if its carbon can also become graphite with no barrier, in K", "methods_and_checks": ["Our own mean-field simulations of thermal ALD on one face of the film, every 25 °C from 50 to 650 °C, with rate constants from plane-wave DFT: rev-vdW-DF2's structures and vibrations, and each functional's single points. Doses are 10 Pa of the precursor for 2 s and 100 Pa of each co-reactant for 10 s. optB88-vdW is close kin to rev-vdW-DF2, and RPBE has no dispersion, which can give a molecule a false barrier to landing. The model has only the film's own surface and buries free carbon only where a quantity says so, so it can miss the decomposition that ends a real window. It assumes that by-products never return, so that an uphill cycle can run, that a dose of Si or B limits itself, and that just one layer of a compound film can react in a cycle, and mixes freely. It also assumes that H and a co-reactant's own species don't crowd the precursor's, though in DFT's layers they do. Many windows rest on that, so a note gives rev-vdW-DF2's value with shared crowding where it differs. Each cycle has its own list of steps, whose choice can change a carbon-bearing precursor's growth hundreds of times, and decide whether there is any. A full layer can jam, since a step's products need their whole size in it, which can give a false lack of growth. Growth can be very sensitive to those sizes: making one residue 7% smaller cut one cycle's a hundredfold, and giving fragments that differ only in H their own sizes, in place of one, moved some onsets by over 200 K, in several functionals alike. Growth counts as the film's where it's near its composition, the precursor doesn't go on depositing with its residues, and no one foreign solid stays favoured, with over one atom a nm² of its foreign elements on the face, through all the doses (in unlimited growth, the precursor's) of the last cycle, or of most of the last ones where they swing. One usually is after some dose, so a real film may be impure. Growth doesn't count as self-limited where a longer dose of the precursor, or of a co-reactant with Al or Zn, was found to raise the deposit steeply, to several layers. All four functionals put every checked deposition from a halide, a carbonyl or RuO4 too far uphill, by about half of its enthalpy's mean size, so a lack of growth, or etching, may be false even where they agree. This model missed our pass mark against published processes (70% of each outcome right, and temperatures within 50 K, better than guessing their median and 75% in order). So did an earlier version, whose cases guided its changes. It ran at its own doses, on flat faces, and is fitted to no case, but wasn't built blind to any. Growth counted, self-limited or not, at any temperature that the paper tried, unless one foreign solid stayed favoured. The figures are rev-vdW-DF2's. Its new cases are too few for a pass. Of 6 processes that grew the metal, it grew it in 3, but all of those are just old cases with one more dose. In 6 that grew an oxide or a nitride, it grew no metal, but nothing else either. For 7 precursors, its temperatures of decomposition were a mean 219 K from the published ones (42% of the absolute temperature; +162 K with its sign), or 120 K (23%; +40 K) if their carbon can become graphite, against 85 K for guessing their median. Many of the published ones are only upper bounds, and one is disputed. On the old cases, which are no test of the changes, it grew the metal in 19 of the 24 that did (RPBE in 4, and rev-vdW-DF2 in 2 if every adsorbate crowds every other), and wrongly in 3 of the 11 that didn't. It was off by 78 K (16%; +58 K) in 18 lowest reported temperatures of growth, against 47 K for guessing, and by 267 K (50%; +255 K) in 8 of decomposition, or 126 K (24%; +37 K) with graphite, against 86 K. Temperatures outside 50 to 650 °C count as those ends, and without graphite 9 of the 15 precursors didn't decompose below 650 °C. Most of the processes that grew the metal burn the ligands of Ru, Rh or Ir, and none confirms the model's growth from a chloride, or of a silicide or an aluminide. The model also missed our pass mark on published processes for Co, Cu, Ni, Pt, W and four nitrides, with no silicide or aluminide among them. They were listed beforehand, but the model was then changed after runs on closely related cycles, and a few weren't calculated. In rev-vdW-DF2 it grew the metal in 13 of 15 that did (7 if every adsorbate crowds every other, and 4 in RPBE), though two of those were only a Cu precursor's own decomposition. The count stayed at 13 until more of nitrogen's steps were added, which made it 14, but that came after these results had been seen, so the gain is no test. It grew the metal in just 2 of 12 more that had been set aside as poorer tests. It grew a conducting nitride in 2 of 10 that did, and only from 450 °C. Of 28 that gave an oxide, another nitride or nothing, it wrongly grew the conductor in 11 (4 with that crowding), and nothing in 14. With O₂ or O₃ as the only co-reactant, all 12 processes of Co, Cu, Ni and W really gave oxides, but it gave the metal in 7. It was off by a mean 122 K (23% of the absolute temperature; +89 K with its sign) in 11 lowest reported temperatures of growth, most of all on the nitrides, against 79 K for guessing their median. In 11 temperatures of decomposition, many only bounds and none on Cu or Ni, it was off by 264 K (51%; +264 K), or 135 K (26%; +84 K) with graphite, against 66 K. Those figures count as 650 °C the 2 that didn't grow below that, and the 7 that didn't decompose (1 with graphite)."], "members": [{"member": "Ru(Me-amd)2(CO)2", "note": "No temperature can be given in RPBE. With shared crowding, 423 K. As the precursor lands, a ligand already lets go of much of its hold on the metal, so its binding includes that, and its first barriers aren't those of the whole molecule. Whether a search finds such a form is partly chance, and can make similar precursors' binding differ by over 2 eV. The precursor's carbon has no sink in the model's main runs, so any that stays shuts the face, and limits the growth by assumption. A lack of deposition by the precursor alone, or a window's upper end, is therefore no sign that it's stable. In the other limit, if its carbon can also become graphite with no barrier, which may be too easy, the precursor alone first goes on depositing at 125 °C in rev-vdW-DF2. Only bare C atoms and chains become graphite, so any other fragments can jam the face, and delay that by over 100 K.", "rev-vdW-DF2": 398.0, "r²SCAN+rVV10": 448.0, "optB88-vdW": 398.0}, {"member": "Ru(acac)2(CO)2", "note": "No temperature can be given in RPBE. With shared crowding, 398 K. As the precursor lands, a ligand already lets go of much of its hold on the metal, so its binding includes that, and its first barriers aren't those of the whole molecule. Whether a search finds such a form is partly chance, and can make similar precursors' binding differ by over 2 eV. The precursor's carbon has no sink in the model's main runs, so any that stays shuts the face, and limits the growth by assumption. A lack of deposition by the precursor alone, or a window's upper end, is therefore no sign that it's stable. In the other limit, if its carbon can also become graphite with no barrier, which may be too easy, the precursor alone first goes on depositing at 150 °C in rev-vdW-DF2. Only bare C atoms and chains become graphite, so any other fragments can jam the face, and delay that by over 100 K.", "rev-vdW-DF2": 423.0, "r²SCAN+rVV10": 448.0, "optB88-vdW": 423.0}, {"member": "Ru(acac)3", "note": "No temperature can be given in RPBE. As the precursor lands, a ligand already lets go of much of its hold on the metal, so its binding includes that, and its first barriers aren't those of the whole molecule. Whether a search finds such a form is partly chance, and can make similar precursors' binding differ by over 2 eV. The precursor's carbon has no sink in the model's main runs, so any that stays shuts the face, and limits the growth by assumption. A lack of deposition by the precursor alone, or a window's upper end, is therefore no sign that it's stable. In the other limit, if its carbon can also become graphite with no barrier, which may be too easy, the precursor alone first goes on depositing at 175 °C in rev-vdW-DF2. Only bare C atoms and chains become graphite, so any other fragments can jam the face, and delay that by over 100 K.", "rev-vdW-DF2": 448.0, "r²SCAN+rVV10": 473.0, "optB88-vdW": 448.0}], "agreement": {"margin": 25.0, "all methods": {"on_each_member's_sign": {"agree": 3, "disagree": 0}, "on_each_pair's_order": {"agree": 0, "disagree": 0, "too_close_to_tell": 3}}, "r²SCAN+rVV10 against rev-vdW-DF2": {"on_each_member's_sign": {"agree": 3, "disagree": 0}, "on_each_pair's_order": {"agree": 0, "disagree": 0, "too_close_to_tell": 3}, "mean_difference": 33.3, "mean_absolute_difference_as_percent_of_the_mean_size": 7.9, "mean_absolute_difference_in_changes_between_members_as_percent_of_their_mean_size": 50.0}, "optB88-vdW against rev-vdW-DF2": {"on_each_member's_sign": {"agree": 3, "disagree": 0}, "on_each_pair's_order": {"agree": 1, "disagree": 0, "too_close_to_tell": 2}, "mean_difference": 0.0, "mean_absolute_difference_as_percent_of_the_mean_size": 0.0, "mean_absolute_difference_in_changes_between_members_as_percent_of_their_mean_size": 0.0}}}, {"quantity": "the width of the film's window of self-limited growth up to 400 °C, in K (25 for each temperature in it)", "methods_and_checks": ["Our own mean-field simulations of thermal ALD on one face of the film, every 25 °C from 50 to 650 °C, with rate constants from plane-wave DFT: rev-vdW-DF2's structures and vibrations, and each functional's single points. Doses are 10 Pa of the precursor for 2 s and 100 Pa of each co-reactant for 10 s. optB88-vdW is close kin to rev-vdW-DF2, and RPBE has no dispersion, which can give a molecule a false barrier to landing. The model has only the film's own surface and buries free carbon only where a quantity says so, so it can miss the decomposition that ends a real window. It assumes that by-products never return, so that an uphill cycle can run, that a dose of Si or B limits itself, and that just one layer of a compound film can react in a cycle, and mixes freely. It also assumes that H and a co-reactant's own species don't crowd the precursor's, though in DFT's layers they do. Many windows rest on that, so a note gives rev-vdW-DF2's value with shared crowding where it differs. Each cycle has its own list of steps, whose choice can change a carbon-bearing precursor's growth hundreds of times, and decide whether there is any. A full layer can jam, since a step's products need their whole size in it, which can give a false lack of growth. Growth can be very sensitive to those sizes: making one residue 7% smaller cut one cycle's a hundredfold, and giving fragments that differ only in H their own sizes, in place of one, moved some onsets by over 200 K, in several functionals alike. Growth counts as the film's where it's near its composition, the precursor doesn't go on depositing with its residues, and no one foreign solid stays favoured, with over one atom a nm² of its foreign elements on the face, through all the doses (in unlimited growth, the precursor's) of the last cycle, or of most of the last ones where they swing. One usually is after some dose, so a real film may be impure. Growth doesn't count as self-limited where a longer dose of the precursor, or of a co-reactant with Al or Zn, was found to raise the deposit steeply, to several layers. All four functionals put every checked deposition from a halide, a carbonyl or RuO4 too far uphill, by about half of its enthalpy's mean size, so a lack of growth, or etching, may be false even where they agree. This model missed our pass mark against published processes (70% of each outcome right, and temperatures within 50 K, better than guessing their median and 75% in order). So did an earlier version, whose cases guided its changes. It ran at its own doses, on flat faces, and is fitted to no case, but wasn't built blind to any. Growth counted, self-limited or not, at any temperature that the paper tried, unless one foreign solid stayed favoured. The figures are rev-vdW-DF2's. Its new cases are too few for a pass. Of 6 processes that grew the metal, it grew it in 3, but all of those are just old cases with one more dose. In 6 that grew an oxide or a nitride, it grew no metal, but nothing else either. For 7 precursors, its temperatures of decomposition were a mean 219 K from the published ones (42% of the absolute temperature; +162 K with its sign), or 120 K (23%; +40 K) if their carbon can become graphite, against 85 K for guessing their median. Many of the published ones are only upper bounds, and one is disputed. On the old cases, which are no test of the changes, it grew the metal in 19 of the 24 that did (RPBE in 4, and rev-vdW-DF2 in 2 if every adsorbate crowds every other), and wrongly in 3 of the 11 that didn't. It was off by 78 K (16%; +58 K) in 18 lowest reported temperatures of growth, against 47 K for guessing, and by 267 K (50%; +255 K) in 8 of decomposition, or 126 K (24%; +37 K) with graphite, against 86 K. Temperatures outside 50 to 650 °C count as those ends, and without graphite 9 of the 15 precursors didn't decompose below 650 °C. Most of the processes that grew the metal burn the ligands of Ru, Rh or Ir, and none confirms the model's growth from a chloride, or of a silicide or an aluminide. The model also missed our pass mark on published processes for Co, Cu, Ni, Pt, W and four nitrides, with no silicide or aluminide among them. They were listed beforehand, but the model was then changed after runs on closely related cycles, and a few weren't calculated. In rev-vdW-DF2 it grew the metal in 13 of 15 that did (7 if every adsorbate crowds every other, and 4 in RPBE), though two of those were only a Cu precursor's own decomposition. The count stayed at 13 until more of nitrogen's steps were added, which made it 14, but that came after these results had been seen, so the gain is no test. It grew the metal in just 2 of 12 more that had been set aside as poorer tests. It grew a conducting nitride in 2 of 10 that did, and only from 450 °C. Of 28 that gave an oxide, another nitride or nothing, it wrongly grew the conductor in 11 (4 with that crowding), and nothing in 14. With O₂ or O₃ as the only co-reactant, all 12 processes of Co, Cu, Ni and W really gave oxides, but it gave the metal in 7. It was off by a mean 122 K (23% of the absolute temperature; +89 K with its sign) in 11 lowest reported temperatures of growth, most of all on the nitrides, against 79 K for guessing their median. In 11 temperatures of decomposition, many only bounds and none on Cu or Ni, it was off by 264 K (51%; +264 K), or 135 K (26%; +84 K) with graphite, against 66 K. Those figures count as 650 °C the 2 that didn't grow below that, and the 7 that didn't decompose (1 with graphite)."], "members": [{"member": "Ru(Me-amd)2(CO)2", "note": "As the precursor lands, a ligand already lets go of much of its hold on the metal, so its binding includes that, and its first barriers aren't those of the whole molecule. Whether a search finds such a form is partly chance, and can make similar precursors' binding differ by over 2 eV. The precursor's carbon has no sink in the model's main runs, so any that stays shuts the face, and limits the growth by assumption. A lack of deposition by the precursor alone, or a window's upper end, is therefore no sign that it's stable. In the other limit, if its carbon can also become graphite with no barrier, which may be too easy, the precursor alone first goes on depositing at 125 °C in rev-vdW-DF2. Only bare C atoms and chains become graphite, so any other fragments can jam the face, and delay that by over 100 K.", "rev-vdW-DF2": 0.0, "r²SCAN+rVV10": 0.0, "optB88-vdW": 0.0, "RPBE": 0.0}, {"member": "Ru(acac)2(CO)2", "note": "As the precursor lands, a ligand already lets go of much of its hold on the metal, so its binding includes that, and its first barriers aren't those of the whole molecule. Whether a search finds such a form is partly chance, and can make similar precursors' binding differ by over 2 eV. The precursor's carbon has no sink in the model's main runs, so any that stays shuts the face, and limits the growth by assumption. A lack of deposition by the precursor alone, or a window's upper end, is therefore no sign that it's stable. In the other limit, if its carbon can also become graphite with no barrier, which may be too easy, the precursor alone first goes on depositing at 150 °C in rev-vdW-DF2. Only bare C atoms and chains become graphite, so any other fragments can jam the face, and delay that by over 100 K.", "rev-vdW-DF2": 0.0, "r²SCAN+rVV10": 0.0, "optB88-vdW": 0.0, "RPBE": 0.0}, {"member": "Ru(acac)3", "note": "As the precursor lands, a ligand already lets go of much of its hold on the metal, so its binding includes that, and its first barriers aren't those of the whole molecule. Whether a search finds such a form is partly chance, and can make similar precursors' binding differ by over 2 eV. The precursor's carbon has no sink in the model's main runs, so any that stays shuts the face, and limits the growth by assumption. A lack of deposition by the precursor alone, or a window's upper end, is therefore no sign that it's stable. In the other limit, if its carbon can also become graphite with no barrier, which may be too easy, the precursor alone first goes on depositing at 175 °C in rev-vdW-DF2. Only bare C atoms and chains become graphite, so any other fragments can jam the face, and delay that by over 100 K.", "rev-vdW-DF2": 0.0, "r²SCAN+rVV10": 0.0, "optB88-vdW": 0.0, "RPBE": 0.0}], "agreement": {"margin": 25.0, "all methods but RPBE": {"on_each_member's_sign": {"agree": 0, "disagree": 0, "too_close_to_tell": 3}, "on_each_pair's_order": {"agree": 0, "disagree": 0, "too_close_to_tell": 3}}, "all methods": {"on_each_member's_sign": {"agree": 0, "disagree": 0, "too_close_to_tell": 3}, "on_each_pair's_order": {"agree": 0, "disagree": 0, "too_close_to_tell": 3}}, "r²SCAN+rVV10 against rev-vdW-DF2": {"on_each_member's_sign": {"agree": 0, "disagree": 0, "too_close_to_tell": 3}, "on_each_pair's_order": {"agree": 0, "disagree": 0, "too_close_to_tell": 3}, "mean_difference": 0.0, "mean_absolute_difference_as_percent_of_the_mean_size": null, "mean_absolute_difference_in_changes_between_members_as_percent_of_their_mean_size": null}, "optB88-vdW against rev-vdW-DF2": {"on_each_member's_sign": {"agree": 0, "disagree": 0, "too_close_to_tell": 3}, "on_each_pair's_order": {"agree": 0, "disagree": 0, "too_close_to_tell": 3}, "mean_difference": 0.0, "mean_absolute_difference_as_percent_of_the_mean_size": null, "mean_absolute_difference_in_changes_between_members_as_percent_of_their_mean_size": null}, "RPBE against rev-vdW-DF2": {"on_each_member's_sign": {"agree": 0, "disagree": 0, "too_close_to_tell": 3}, "on_each_pair's_order": {"agree": 0, "disagree": 0, "too_close_to_tell": 3}, "mean_difference": 0.0, "mean_absolute_difference_as_percent_of_the_mean_size": null, "mean_absolute_difference_in_changes_between_members_as_percent_of_their_mean_size": null}}}]}